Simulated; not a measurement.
{"formula": "Y7PdBr12", "space_group": "R-3", "property": "magnetic ground state among collinear orders", "method": {"name": "r²SCAN+rVV10", "program": "dft", "known_error": "On insulators without a U in our tests, it told rightly whether a magnet has a net moment or is an antiferromagnet in 124 of 135, missed measured ordered moments by 0.4 μB on average, and gave an order to 9 of 22 that really have none. Its competing phases and elements may have used any of our builds. Put on one zero, their energies agreed within 0.13 meV per atom in nine of ten, but about one magnetic run in fifty ended in another state."}, "notes": ["The moments are spins alone, and a site's is that within a sphere whose radius is about 0.4 of its atom's shortest bond.", "A label such as Y1 counts that element's sites, in the structure's order."], "caution": "Some of these results are doubtful; see the notes after them.", "values": {"magnetic_order": "antiferromagnetic", "kind_of_order_is_decided_in_this_method": true, "net_moment_μB_per_formula_unit": 0.0, "site_moments_μB": {"Y1": [0.27, -0.27]}, "list_of_orders": [{"order": "the ground state's order (spins opposed in all of the Y1–Y1 pairs at 9.05 Å)", "energy_meV_per_magnetic_atom": -9.1}, {"order": "spins opposed in 1/3 of the Y1–Y1 pairs at 9.05 Å", "energy_meV_per_magnetic_atom": -8.4}, {"order": "parallel spins", "energy_meV_per_magnetic_atom": 0}, {"order": "spins opposed in 2/3 of the Y1–Y1 pairs at 9.05 Å", "energy_meV_per_magnetic_atom": 0.1}]}, "structure": {"cell": {"a": 14.602, "c": 9.871}, "sites": [["Y", "3a", 0, 0, 0], ["Y", "18f", 0.0455, 0.1672, 0.3423], ["Pd", "3b", 0, 0, 0.5], ["Br", "18f", 0.0208, 0.5873, 0.161], ["Br", "18f", 0.0509, 0.1849, 0.8449]], "relaxed_in": "r²SCAN+rVV10", "starting_structure": "a guess, made by putting other elements into a known structure and scaling its cell"}, "ground_state": {"method": "r²SCAN+rVV10", "program": "dft", "energy_above_hull_meV_per_atom": 23}, "notes_on_the_results": {"notes": ["By their coarse meshes of k-points, the list's energies can be several meV off.", "Spins are opposed in all of the Y1–Y1 pairs at 9.05 Å and in all at 9.87 Å. The spins form alternating (001) layers, 3.3 Å apart. With its spins parallel, the net moment is 0.99 μB per formula unit, which counts the spin outside the spheres too.", "This is the lowest state found from five collinear starts. The list's distances and energies, per magnetic atom, are from rougher runs with fewer k-points, on the structure relaxed from parallel spins. With the full k-points, and relaxed only where that promised a gain, this state lies 6.8 meV per magnetic atom below parallel spins. Relaxing this order promised next to no gain, so its structure is the one to which the parallel start relaxed. The list leaves out the state without moments, which lies at +73. The atoms that count as magnetic here are 1/7 of the Y.", "In r²SCAN+rVV10, a gap as narrow as this crystal's is often half the real one, or less."]}}